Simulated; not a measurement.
{"formula": "Fr3AuI6", "space_group": "Immm", "property": "Bader charges", "method": {"name": "r²SCAN+rVV10, with Bader's analysis of the density", "program": "our DFT code", "known_error": "In our tests on over 100 crystals, our DFT code's and VASP's mean charges of an element differed by 0.01 e in the median, and by about 0.3 e at most, in perchlorates, where our DFT code's match a calculation with all the electrons."}, "notes": ["Sites are numbered by element in the order of the structure's list, and are given only where an element's atoms differ by 0.05 e or more.", "A Bader charge is not an oxidation state: in a salt it's usually smaller, and in an alloy it also counts how the atoms share the space.", "Our own script averages the atoms' charges, and gives any maximum of the density on a bond between two like atoms of a non-metal or metalloid to those atoms.", "The values leave out spin–orbit coupling.", "The remaining notes are on the crystal's structure and ground state.", "Nearly all the compounds of Fr from which the hull is built are copies of like elements' compounds, so a missing competing phase is likelier than usual.", "With spin–orbit coupling a gap in r²SCAN+rVV10 is usually too narrow, so it needn't be nearer the real one than the gap without."], "caution": "The crystal's structure or ground state is in some doubt; see the notes after the results.", "values": {"mean_charges_e": {"Fr": 0.82, "Au": 0.09, "I": -0.43}, "charges_of_unlike_sites_e": {"I1": -0.73, "I2": -0.27}, "mean_basin_volumes_Å3": {"Fr": 45.2, "Au": 27.9, "I": 51.4}}, "structure": {"cell": {"a": 5.573, "b": 8.062, "c": 21.527}, "sites": [["Fr", "2a", 0, 0, 0], ["Fr", "4j", 0.5, 0, 0.3087], ["Au", "2c", 0.5, 0.5, 0], ["I", "4i", 0, 0, 0.187], ["I", "8l", 0, 0.2327, 0.4125]], "relaxed_in": "r²SCAN+rVV10", "starting_structure": "a guess, made by putting other elements into another crystal's structure, with its cell estimated from like compounds, by learned potentials and a fit to DFT's volumes"}, "ground_state": {"method": "r²SCAN+rVV10", "program": "our DFT code", "energy_above_hull_meV_per_atom": 43, "magnetic_order": "none"}, "notes_on_the_results": {"notes": ["The basins leave out 2% of the cell, where the density is under 0.001 electrons per bohr³.", "The remaining notes are on the crystal's structure and ground state.", "The crystal's relaxation began in space group C2/m with 10 atoms in the primitive cell, and ended within 0.03 Å of the higher symmetry of space group Immm.", "In our tests on compounds of Rh, Ir, Pd, Pt or Au with oxygen or a halogen, so narrow a gap in r²SCAN+rVV10 was typically 45 to 65% narrower than HSE06's, which may itself be too wide."]}, "run_times": {"this_property": ["Our DFT code, r²SCAN+rVV10 single point with Bader charges (10 atoms, 96 k-points): 22 s on 16 vCPUs (AMD EPYC)."]}}